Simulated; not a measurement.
{"series": "Paramagnetic pairs with N on a site of O in anatase TiO₂, at the charge -1", "what_changes": "its partner (a small v is a vacancy)", "about": "These values are gathered from the members' own records, and the series may have further members that aren't given here. A pair of members is compared in the methods that have both. The methods disagree on it if two put it in opposite orders, each by more than any stated margin, and it's otherwise too close to tell if one is within that margin. Signs are counted likewise. A percentage is null where the mean size is within the margin. Agreement between methods doesn't show that they're right.", "quantities": [{"quantity": "the principal hyperfine coupling of ¹⁷O, for the shell and along the axis where it's largest in HSE06, in MHz", "methods_and_checks": ["These are calculated by DFT in VASP, in HSE06, a dielectric-dependent PBE0, r²SCAN and PBEsol, all at HSE06's static structure, with no spin–orbit coupling. Even in the hybrids, a small isotropic part can be off by tens of per cent or more for that reason, as each record's tests on radicals show. Each cell has one k-point. For the same spin density a coupling goes as 1/S. Against measured couplings, HSE06's median error in size was 7% for nuclei other than transition-metal guests' own, which passed our check, and 39% for those, which missed it: d³ and d⁵ ions were too small, and the d⁷ and d⁸ ions of Co, Ni and Cu too large."], "members": [{"member": "N_O, S = 1/2", "note": "never the lowest charge", "HSE06": -20.8, "DD-PBE0": -20.8, "r²SCAN": -23.8, "PBEsol": -20.5}, {"member": "Y_Ti, S = 1/2", "note": "never the lowest charge", "HSE06": -25.5, "DD-PBE0": -25.6, "r²SCAN": -29.3, "PBEsol": -26.8}], "agreement": {"margin": 1.0, "all methods": {"on_each_member's_sign": {"agree": 2, "disagree": 0}, "on_each_pair's_order": {"agree": 1, "disagree": 0}}, "DD-PBE0 against HSE06": {"on_each_member's_sign": {"agree": 2, "disagree": 0}, "on_each_pair's_order": {"agree": 1, "disagree": 0}, "mean_difference": -0.05, "mean_absolute_difference_as_percent_of_the_mean_size": 0.2, "mean_absolute_difference_in_changes_between_members_as_percent_of_their_mean_size": 2.1}, "r²SCAN against HSE06": {"on_each_member's_sign": {"agree": 2, "disagree": 0}, "on_each_pair's_order": {"agree": 1, "disagree": 0}, "mean_difference": -3.4, "mean_absolute_difference_as_percent_of_the_mean_size": 14.7, "mean_absolute_difference_in_changes_between_members_as_percent_of_their_mean_size": 17.0}, "PBEsol against HSE06": {"on_each_member's_sign": {"agree": 2, "disagree": 0}, "on_each_pair's_order": {"agree": 1, "disagree": 0}, "mean_difference": -0.5, "mean_absolute_difference_as_percent_of_the_mean_size": 3.5, "mean_absolute_difference_in_changes_between_members_as_percent_of_their_mean_size": 34.0}}}, {"quantity": "the principal hyperfine coupling of ⁴⁷Ti, for the shell and along the axis where it's largest in HSE06, in MHz", "methods_and_checks": ["These are calculated by DFT in VASP, in HSE06, a dielectric-dependent PBE0, r²SCAN and PBEsol, all at HSE06's static structure, with no spin–orbit coupling. Even in the hybrids, a small isotropic part can be off by tens of per cent or more for that reason, as each record's tests on radicals show. Each cell has one k-point. For the same spin density a coupling goes as 1/S. Against measured couplings, HSE06's median error in size was 7% for nuclei other than transition-metal guests' own, which passed our check, and 39% for those, which missed it: d³ and d⁵ ions were too small, and the d⁷ and d⁸ ions of Co, Ni and Cu too large."], "members": [{"member": "N_O, S = 1/2", "note": "never the lowest charge", "HSE06": 4.51, "DD-PBE0": 4.08, "r²SCAN": 6.33, "PBEsol": 3.31}, {"member": "Y_Ti, S = 1/2", "note": "never the lowest charge", "HSE06": 5.28, "DD-PBE0": 4.93, "r²SCAN": 7.96, "PBEsol": 4.4}], "agreement": {"margin": 1.0, "all methods": {"on_each_member's_sign": {"agree": 2, "disagree": 0}, "on_each_pair's_order": {"agree": 0, "disagree": 0, "too_close_to_tell": 1}}, "DD-PBE0 against HSE06": {"on_each_member's_sign": {"agree": 2, "disagree": 0}, "on_each_pair's_order": {"agree": 0, "disagree": 0, "too_close_to_tell": 1}, "mean_difference": -0.39, "mean_absolute_difference_as_percent_of_the_mean_size": 8.0, "mean_absolute_difference_in_changes_between_members_as_percent_of_their_mean_size": null}, "r²SCAN against HSE06": {"on_each_member's_sign": {"agree": 2, "disagree": 0}, "on_each_pair's_order": {"agree": 0, "disagree": 0, "too_close_to_tell": 1}, "mean_difference": 2.25, "mean_absolute_difference_as_percent_of_the_mean_size": 46.0, "mean_absolute_difference_in_changes_between_members_as_percent_of_their_mean_size": null}, "PBEsol against HSE06": {"on_each_member's_sign": {"agree": 2, "disagree": 0}, "on_each_pair's_order": {"agree": 0, "disagree": 0, "too_close_to_tell": 1}, "mean_difference": -1.04, "mean_absolute_difference_as_percent_of_the_mean_size": 21.2, "mean_absolute_difference_in_changes_between_members_as_percent_of_their_mean_size": null}}}]}